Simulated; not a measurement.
{"material": "P6₃/mmc K₃Sb(10-10) on F-43m GaSb(110)", "family": "junctions of semiconductors and insulators", "design": {"substrate": "GaSb", "film": "K3Sb", "fit": 1}, "method": "One abrupt interface between two stoichiometric slabs in vacuum, at 0 K, with the film strained to the substrate. Indices are on the axes of each space group's standard setting. Each crystal was relaxed beforehand in r²SCAN+rVV10 in VASP. The learned potential PET-MAD ranked its faces and endings, and with D3 chose the arrangement, and but for magnetic metals and some other magnets set the film's thinning and inner displacements and each slab's far face, which DFT holds as they are. r²SCAN+rVV10 in our DFT code (PAW, 480 eV, dipole correction) relaxed up to 6 Å on each side of the interface, and the same atoms of each slab alone, for up to three pairs of endings. The values are those of the pair with the highest work of separation less the cost of its two cuts, which is the potential's less what the bare slabs gain in DFT. Band edges are those of the unstrained bulk crystals in HSE06, plus any spin–orbit shift from r²SCAN in VASP, lined up by the atoms' potentials in each slab's middle, and followed to the interface along any field there.", "check_against_measurements": {"summary": "The valence offsets were compared with published measurements on 103 pairs, whatever face was measured, and the conduction offsets on 40, many of them derived from measured gaps. They were 0.91 and 0.93 eV off (root mean square). Half of the valence offsets were within 0.38 eV, but 19 missed by over 1 eV, and the worst by 3.9 eV. Sorted afterwards, those with a face that is said to be made neutral by a partly filled plane, or with a warning of a field, did no better than predicting no change, and those with a gap of over 6 eV were about 1.2 eV off. The work and the dipole are unchecked. About a fifth of the library was added after this comparison: most of its magnets, ordered alloys and semimetals, every crystal of over 24 atoms, and those with Pr, Nd or a noble gas.", "properties": {"valence offset": {"bar": "missed, with a mean error in a change of 0.92 eV, against a bar of 0.35 and 1.76 for predicting no change", "least_change_taken_as_resolved": "0.95 eV"}, "conduction offset": {"bar": "missed, with a mean error in a change of 0.70 eV, against a bar of 0.35 and 1.42 for predicting no change", "least_change_taken_as_resolved": "0.95 eV"}}}, "known_limit": "Our DFT code often warns that a k-mesh, which is shifted off Γ, lacks the crystal's symmetry. For 107 bulk crystals with that warning, the HSE06 gaps were within 0.1 eV of VASP's. Its effect on the slabs is untested.", "warnings": ["Nothing tests how far the two crystals would react in time, or whether this interface could be grown. Other faces, endings or oxygen contents can give very different values."], "caution": "Some of these results are doubtful; see the notes after them.", "substrate": {"formula": "GaSb", "space_group": "F-43m", "lattice_lengths_A": [6.11, 6.11, 6.11], "face": "(110)", "cells_in_the_ending": 1, "outer_planes_before_relaxing": "GaSb, GaSb at 2.2 Å", "on_the_relaxed_bare_face": "each element's outermost atom lies at a depth of 0.0 Å for Sb and 0.8 Å for Ga", "hse06_gap_eV": 0.61, "r2scan_rvv10_gap_without_spin_orbit_coupling_eV": 0.49, "spin_orbit_coupling_included": true, "bare_ionisation_energy_eV": 4.56, "bare_electron_affinity_eV": 3.95}, "film": {"formula": "K3Sb", "space_group": "P6_3/mmc", "lattice_lengths_A": [6.03, 6.03, 10.693], "face": "(10-10)", "cells_in_the_ending": 1, "outer_planes_before_relaxing": "K, K₂Sb at 1.7 Å (the cut goes through a plane of K₂, and leaves it partly filled, with K)", "on_the_relaxed_bare_face": "each element's outermost atom lies at a depth of 0.0 Å for K and 1.8 Å for Sb", "note": "The lattice lengths are the unstrained crystal's, and the bare levels the strained film's.", "hse06_gap_eV": 0.87, "r2scan_rvv10_gap_without_spin_orbit_coupling_eV": 0.79, "spin_orbit_coupling_included": true, "bare_ionisation_energy_eV": 2.62, "bare_electron_affinity_eV": 1.75}, "fit": "2 cells of K₃Sb(10-10) on 5 of GaSb(110), with [1-210] along [001], in 132.0 Å² and 190 atoms; the film is strained by +1.3% and +1.0% in the plane and −0.5% along its normal", "values": {"valence_offset_eV": 0.01, "conduction_offset_eV": 0.27, "work_of_separation_J_per_m2": 0.52, "shortest_distance_across_A": 2.72, "interface_dipole_eV": -1.92, "alignment": "between types I and II, as the two valence edges are nearly level"}, "standard_errors": {}, "definitions": {"valence_offset_eV": "The film's valence edge less the substrate's.", "conduction_offset_eV": "The film's conduction edge less the substrate's.", "work_of_separation_J_per_m2": "The energy to part the interface into two relaxed slabs, with the film still strained.", "shortest_distance_across_A": "The shortest distance between an atom of the substrate and one of the film.", "interface_dipole_eV": "How far joining raises the film's levels against the substrate's, from where a common vacuum level puts them."}, "search": ["the learned potential PET-MAD, with D3's dispersion, relaxed 32 placings, and has a work of separation of 0.54 J/m² for this one", "GaSb ends, before relaxing and in one cell of its face, in GaSb, GaSb at 2.2 Å", "K₃Sb ends, before relaxing and in one cell of its face, in K, K₂Sb at 1.7 Å (the cut goes through a plane of K₂, and leaves it partly filled, with K)"], "other_endings": [], "bonding": "shortest distance across 2.72 Å (Sb–Ga, the film's atom first); contacts within 1.17 times their covalent radii and 0.7 Å of both atoms' shortest: Sb–Ga 0.8 per nm² at 2.72 Å, Sb–Sb 0.8 per nm² at 2.79 Å, K–Sb 9.1 per nm² at 3.18–3.78 Å, K–Ga 5.3 per nm² at 3.28–3.66 Å", "structure": {"cell_A": [[0.0, 6.11, 0.0], [-21.601, 0.0, 0.0], [0.0, 0.0, 64.0]], "symbols": "Ga Sb Ga Sb Ga Sb Ga Sb Ga Sb Ga Sb Ga Sb Ga Sb Ga Sb Ga Sb Ga Sb Ga Sb Ga Sb Ga Sb Ga Sb Ga Sb Ga Sb Ga Sb Ga Sb Ga Sb Ga Sb Ga Sb Ga Sb Ga Sb Ga Sb Ga Sb Ga Sb Ga Sb Ga Sb Ga Sb Ga Sb Ga Sb Ga Sb Ga Sb Ga Sb Ga Sb Ga Sb Ga Sb Ga Sb Ga Sb Ga Sb Ga Sb Ga Sb Ga Sb Ga Sb Ga Sb Ga Sb Ga Sb Ga Sb Ga Sb Ga Sb Ga Sb Ga Sb Ga Sb Ga Sb K K K Sb K K Sb K K K K Sb K K Sb K K K K Sb K K Sb K K K K Sb K K Sb K K K K Sb K K Sb K K K K Sb K K Sb K K K K Sb K K Sb K K K K Sb K K Sb K K K K Sb K K Sb K K K K Sb K K Sb K", "substrate_atoms": 110, "positions_from_the_learned_potential_A": [[-12.97, 0.46, 8.13], [-15.13, 1.74, 7.35], [-15.12, 3.03, 9.69], [-12.96, 4.57, 9.82], [-17.28, 0.01, 11.96], [-15.12, 1.55, 11.92], [-15.12, 3.05, 14.1], [-17.28, 4.58, 14.1], [-17.28, 0.0, 16.26], [-15.12, 1.53, 16.26], [-15.12, 3.05, 18.42], [-17.28, 4.58, 18.42], [-17.28, 0.0, 20.58], [-15.12, 1.53, 20.58], [-15.12, 3.05, 22.74], [-17.28, 4.58, 22.74], [-17.29, 0.07, 24.79], [-15.16, 1.61, 24.94], [-15.25, 3.2, 27.11], [-17.39, 4.79, 27.0], [-17.93, 0.92, 28.52], [-15.42, 1.7, 29.35], [-8.65, 0.46, 8.13], [-10.81, 1.74, 7.35], [-10.8, 3.03, 9.69], [-8.64, 4.57, 9.82], [-12.96, 0.01, 11.96], [-10.8, 1.55, 11.92], [-10.8, 3.05, 14.1], [-12.96, 4.58, 14.1], [-12.96, 0.0, 16.26], [-10.8, 1.53, 16.26], [-10.8, 3.05, 18.42], [-12.96, 4.58, 18.42], [-12.96, 0.0, 20.58], [-10.8, 1.53, 20.58], [-10.8, 3.05, 22.74], [-12.96, 4.58, 22.74], [-12.99, 0.08, 24.86], [-10.8, 1.58, 24.95], [-10.78, 3.08, 27.17], [-13.0, 4.59, 26.99], [-13.22, 0.54, 28.53], [-11.08, 1.67, 29.41], [-4.33, 0.46, 8.13], [-6.49, 1.74, 7.35], [-6.48, 3.03, 9.69], [-4.32, 4.57, 9.82], [-8.64, 0.01, 11.96], [-6.48, 1.55, 11.92], [-6.48, 3.05, 14.1], [-8.64, 4.58, 14.1], [-8.64, 0.0, 16.26], [-6.48, 1.53, 16.26], [-6.48, 3.05, 18.42], [-8.64, 4.58, 18.42], [-8.64, 0.0, 20.58], [-6.48, 1.53, 20.58], [-6.48, 3.05, 22.74], [-8.64, 4.58, 22.74], [-8.67, 6.08, 24.99], [-6.51, 1.54, 24.93], [-6.57, 3.06, 27.1], [-8.67, 4.7, 27.33], [-8.7, 0.26, 29.64], [-6.33, 1.63, 29.3], [-0.01, 0.46, 8.13], [-2.17, 1.74, 7.35], [-2.16, 3.03, 9.69], [-21.6, 4.57, 9.82], [-4.32, 0.01, 11.96], [-2.16, 1.55, 11.92], [-2.16, 3.05, 14.1], [-4.32, 4.58, 14.1], [-4.32, 0.0, 16.26], [-2.16, 1.53, 16.26], [-2.16, 3.05, 18.42], [-4.32, 4.58, 18.42], [-4.32, 0.0, 20.58], [-2.16, 1.53, 20.58], [-2.16, 3.05, 22.74], [-4.32, 4.58, 22.74], [-4.32, 0.02, 24.88], [-2.11, 1.47, 24.92], [-2.08, 2.94, 27.13], [-4.28, 4.43, 26.94], [-4.28, 0.3, 28.57], [-2.15, 1.51, 29.45], [-17.29, 0.46, 8.13], [-19.45, 1.74, 7.35], [-19.44, 3.03, 9.69], [-17.28, 4.57, 9.82], [-21.6, 0.01, 11.96], [-19.44, 1.55, 11.92], [-19.44, 3.05, 14.1], [0.0, 4.58, 14.1], [0.0, 0.0, 16.26], [-19.44, 1.53, 16.26], [-19.44, 3.05, 18.42], [0.0, 4.58, 18.42], [0.0, 0.0, 20.58], [-19.44, 1.53, 20.58], [-19.44, 3.05, 22.74], [0.0, 4.58, 22.74], [-21.56, 5.98, 24.98], [-19.47, 1.5, 24.84], [-19.09, 2.74, 27.12], [-21.39, 4.33, 27.15], [-21.55, 0.17, 28.9], [-19.73, 1.05, 30.53], [-3.36, 6.1, 56.65], [-6.91, 3.03, 54.91], [-10.68, 3.03, 54.91], [-3.39, 3.04, 54.85], [-5.2, 6.09, 53.16], [-1.59, 6.09, 53.15], [-8.8, 6.09, 53.33], [-3.4, 3.03, 51.39], [-8.79, 3.03, 51.5], [-6.99, 6.08, 49.71], [-10.6, 6.08, 49.71], [-3.39, 6.08, 49.72], [-5.2, 3.03, 47.98], [-1.59, 3.03, 47.98], [-8.79, 3.03, 47.97], [-3.4, 6.08, 46.25], [-8.79, 6.08, 46.24], [-6.99, 3.03, 44.51], [-10.6, 3.03, 44.51], [-3.39, 3.03, 44.53], [-5.2, 6.08, 42.79], [-1.59, 6.09, 42.79], [-8.79, 6.08, 42.77], [-3.4, 3.03, 41.06], [-8.79, 3.03, 41.05], [-6.99, 6.08, 39.32], [-10.6, 6.08, 39.32], [-3.39, 6.08, 39.33], [-5.2, 3.03, 37.59], [-1.59, 3.03, 37.59], [-8.79, 3.03, 37.58], [-3.29, 6.11, 35.76], [-8.85, 6.05, 35.78], [-6.99, 3.15, 34.1], [-11.07, 2.56, 33.57], [-3.5, 3.1, 34.22], [-4.93, 0.4, 32.33], [-1.65, 4.56, 31.51], [-8.7, 6.11, 32.38], [-8.59, 3.29, 30.81], [-14.16, 6.1, 56.65], [-17.71, 3.03, 54.91], [-21.48, 3.03, 54.91], [-14.19, 3.04, 54.85], [-16.0, 6.09, 53.16], [-12.39, 6.09, 53.15], [-19.6, 6.09, 53.33], [-14.2, 3.03, 51.39], [-19.59, 3.03, 51.5], [-17.79, 6.08, 49.71], [-21.4, 6.08, 49.71], [-14.19, 6.08, 49.72], [-16.0, 3.03, 47.98], [-12.39, 3.03, 47.98], [-19.59, 3.03, 47.97], [-14.2, 6.08, 46.25], [-19.59, 6.08, 46.24], [-17.79, 3.03, 44.51], [-21.4, 3.03, 44.51], [-14.19, 3.03, 44.53], [-16.0, 6.08, 42.79], [-12.39, 6.09, 42.79], [-19.59, 6.08, 42.77], [-14.2, 3.03, 41.06], [-19.59, 3.03, 41.05], [-17.79, 6.08, 39.32], [-21.4, 6.08, 39.32], [-14.19, 6.08, 39.33], [-16.0, 3.03, 37.59], [-12.39, 3.03, 37.59], [-19.59, 3.03, 37.58], [-14.06, 0.01, 35.78], [-19.6, 6.05, 36.07], [-17.98, 2.89, 34.22], [-0.06, 2.39, 33.73], [-14.47, 3.13, 34.2], [-15.97, 0.25, 32.63], [-13.27, 4.07, 30.94], [-19.75, 5.56, 32.85], [-18.1, 4.0, 30.24]], "relaxed_positions_A": [[-12.97, 0.46, 8.13], [-15.13, 1.74, 7.35], [-15.12, 3.03, 9.69], [-12.96, 4.57, 9.82], [-17.28, 0.01, 11.96], [-15.12, 1.55, 11.92], [-15.12, 3.05, 14.1], [-17.28, 4.58, 14.1], [-17.28, 0.0, 16.26], [-15.12, 1.53, 16.26], [-15.12, 3.05, 18.42], [-17.28, 4.58, 18.42], [-17.28, 0.0, 20.58], [-15.12, 1.53, 20.58], [-15.12, 3.05, 22.74], [-17.28, 4.58, 22.74], [-17.29, 0.06, 24.8], [-15.16, 1.61, 24.94], [-15.22, 3.22, 27.09], [-17.4, 4.77, 27.0], [-17.89, 0.89, 28.53], [-15.41, 1.73, 29.32], [-8.65, 0.46, 8.13], [-10.81, 1.74, 7.35], [-10.8, 3.03, 9.69], [-8.64, 4.57, 9.82], [-12.96, 0.01, 11.96], [-10.8, 1.55, 11.92], [-10.8, 3.05, 14.1], [-12.96, 4.58, 14.1], [-12.96, 0.0, 16.26], [-10.8, 1.53, 16.26], [-10.8, 3.05, 18.42], [-12.96, 4.58, 18.42], [-12.96, 0.0, 20.58], [-10.8, 1.53, 20.58], [-10.8, 3.05, 22.74], [-12.96, 4.58, 22.74], [-12.98, 0.09, 24.85], [-10.78, 1.57, 24.95], [-10.78, 3.07, 27.17], [-12.98, 4.6, 26.97], [-13.2, 0.56, 28.52], [-11.05, 1.67, 29.42], [-4.33, 0.46, 8.13], [-6.49, 1.74, 7.35], [-6.48, 3.03, 9.69], [-4.32, 4.57, 9.82], [-8.64, 0.01, 11.96], [-6.48, 1.55, 11.92], [-6.48, 3.05, 14.1], [-8.64, 4.58, 14.1], [-8.64, 0.0, 16.26], [-6.48, 1.53, 16.26], [-6.48, 3.05, 18.42], [-8.64, 4.58, 18.42], [-8.64, 0.0, 20.58], [-6.48, 1.53, 20.58], [-6.48, 3.05, 22.74], [-8.64, 4.58, 22.74], [-8.66, 6.07, 25.0], [-6.52, 1.53, 24.92], [-6.55, 3.05, 27.11], [-8.66, 4.69, 27.34], [-8.7, 0.25, 29.64], [-6.35, 1.62, 29.32], [-0.01, 0.46, 8.13], [-2.17, 1.74, 7.35], [-2.16, 3.03, 9.69], [-21.6, 4.57, 9.82], [-4.32, 0.01, 11.96], [-2.16, 1.55, 11.92], [-2.16, 3.05, 14.1], [-4.32, 4.58, 14.1], [-4.32, 0.0, 16.26], [-2.16, 1.53, 16.26], [-2.16, 3.05, 18.42], [-4.32, 4.58, 18.42], [-4.32, 0.0, 20.58], [-2.16, 1.53, 20.58], [-2.16, 3.05, 22.74], [-4.32, 4.58, 22.74], [-4.32, 0.03, 24.89], [-2.1, 1.47, 24.92], [-2.07, 2.95, 27.12], [-4.28, 4.43, 26.94], [-4.27, 0.31, 28.56], [-2.15, 1.55, 29.43], [-17.29, 0.46, 8.13], [-19.45, 1.74, 7.35], [-19.44, 3.03, 9.69], [-17.28, 4.57, 9.82], [-21.6, 0.01, 11.96], [-19.44, 1.55, 11.92], [-19.44, 3.05, 14.1], [0.0, 4.58, 14.1], [0.0, 0.0, 16.26], [-19.44, 1.53, 16.26], [-19.44, 3.05, 18.42], [0.0, 4.58, 18.42], [0.0, 0.0, 20.58], [-19.44, 1.53, 20.58], [-19.44, 3.05, 22.74], [0.0, 4.58, 22.74], [-21.55, 5.98, 24.98], [-19.47, 1.5, 24.84], [-19.12, 2.72, 27.15], [-21.39, 4.34, 27.16], [-21.5, 0.26, 28.86], [-19.67, 1.11, 30.54], [-3.38, 6.1, 56.62], [-6.93, 3.04, 54.88], [-10.69, 3.04, 54.88], [-3.41, 3.05, 54.82], [-5.21, 6.09, 53.13], [-1.61, 6.09, 53.11], [-8.81, 6.09, 53.3], [-3.41, 3.04, 51.36], [-8.81, 3.03, 51.47], [-7.01, 6.09, 49.68], [-10.61, 6.09, 49.68], [-3.41, 6.09, 49.69], [-5.21, 3.03, 47.95], [-1.61, 3.04, 47.95], [-8.81, 3.03, 47.94], [-3.41, 6.09, 46.22], [-8.81, 6.09, 46.21], [-7.01, 3.04, 44.48], [-10.61, 3.03, 44.48], [-3.41, 3.04, 44.5], [-5.21, 6.09, 42.76], [-1.61, 6.09, 42.76], [-8.81, 6.09, 42.74], [-3.41, 3.04, 41.03], [-8.81, 3.03, 41.02], [-7.01, 6.09, 39.29], [-10.61, 6.09, 39.29], [-3.41, 6.09, 39.3], [-5.21, 3.03, 37.56], [-1.61, 3.04, 37.56], [-8.81, 3.03, 37.55], [-3.25, 6.14, 35.77], [-8.89, 6.06, 35.77], [-7.0, 3.16, 34.15], [-11.05, 2.66, 33.67], [-3.53, 3.13, 34.2], [-4.96, 0.35, 32.36], [-1.7, 4.52, 31.45], [-8.74, 6.17, 32.35], [-8.57, 3.3, 30.85], [-14.18, 6.1, 56.62], [-17.73, 3.04, 54.88], [-21.5, 3.04, 54.88], [-14.21, 3.05, 54.82], [-16.01, 6.09, 53.13], [-12.41, 6.09, 53.11], [-19.61, 6.09, 53.3], [-14.21, 3.04, 51.36], [-19.61, 3.03, 51.47], [-17.81, 6.09, 49.68], [-21.41, 6.09, 49.68], [-14.21, 6.09, 49.69], [-16.01, 3.03, 47.95], [-12.41, 3.04, 47.95], [-19.61, 3.03, 47.94], [-14.21, 6.09, 46.22], [-19.61, 6.09, 46.21], [-17.81, 3.04, 44.48], [-21.41, 3.03, 44.48], [-14.21, 3.04, 44.5], [-16.01, 6.09, 42.76], [-12.41, 6.09, 42.76], [-19.61, 6.09, 42.74], [-14.21, 3.04, 41.03], [-19.61, 3.03, 41.02], [-17.81, 6.09, 39.29], [-21.41, 6.09, 39.29], [-14.21, 6.09, 39.3], [-16.01, 3.03, 37.56], [-12.41, 3.04, 37.56], [-19.61, 3.03, 37.55], [-14.01, 0.05, 35.77], [-19.68, 6.04, 36.04], [-18.02, 2.93, 34.25], [-0.09, 2.43, 33.79], [-14.53, 3.18, 34.15], [-15.93, 0.28, 32.63], [-13.22, 4.06, 30.96], [-19.88, 5.54, 32.75], [-17.97, 4.02, 30.31]], "largest_force_eV_per_A": 0.023}, "notes_on_the_results": {"warnings": ["K₃Sb's bare levels, and so the dipole, are those of its partly filled plane, and may be far from a real surface's. So may the line-up, where the crystals hardly bond.", "The joined cell has rearranged, moving an atom of Sb in GaSb by 1.4 Å and an atom of K in K₃Sb by 2.6 Å, and another search could end elsewhere.", "The crystals have begun to react or mix, and the values include that. These atoms have lost at least half of their shortest bonds to their own crystal, and are bonded to the other: 1 K of K₃Sb (from Sb to Sb)."]}, "run_times": ["structure search with the learned potential PET-MAD and D3 (190 atoms): 272 s on 16 vCPUs (AMD EPYC).", "r²SCAN+rVV10 potentials and edges of a bulk crystal in our DFT code, 2 runs (2 to 8 atoms): 4 to 6 s each on 16 vCPUs (AMD EPYC).", "HSE06 band edges of a bulk crystal in our DFT code, 2 runs (2 to 8 atoms): 8 to 23 s each on 16 vCPUs (AMD EPYC, Intel Xeon).", "r²SCAN+rVV10 relaxation of a slab in our DFT code (190 atoms): 1,151 s on 60 vCPUs (AMD EPYC).", "r²SCAN+rVV10 single point of a slab in our DFT code (190 atoms): 525 s on 60 vCPUs (AMD EPYC).", "r²SCAN+rVV10 relaxation of a slab in our DFT code, 2 runs (80 to 110 atoms): 97 to 134 s each on 16 vCPUs (AMD EPYC, Intel Xeon).", "r²SCAN+rVV10 single point of a slab in our DFT code, 2 runs (80 to 110 atoms): 99 to 210 s each on 16 vCPUs (Intel Xeon)."]}